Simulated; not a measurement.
{"material": "amorphous Si₈₂Ta₁₃Mg₅ oxynitride with 39% N", "family": "silicate, aluminate and oxynitride glasses", "design": {"Al": 0, "Mg": 5, "Sr": 0, "La": 0, "Y": 0, "Sc": 0, "Ta": 13, "Ti": 0, "nitrogen": 39}, "nominal_atomic_percent": {"Si": 30.53, "Ta": 4.84, "Mg": 1.86, "O": 38.29, "N": 24.48}, "method": "One small cell of this glass, which a learned potential quenched from the melt. r²SCAN in the DFT code relaxed the atoms without spin, in a cell whose volume the potential had set, and HSE06 was run on the result. A gap lies between a cell's highest filled and lowest empty levels at Γ, so tail and defect states count. The formation energy is from the elements' crystals and O₂ and N₂ molecules, with no correction. The quench is many orders of magnitude faster than any real melt's, and the glass has no hydrogen or pores, so a deposited film may be denser or lighter. This composition may crystallise, unmix or lose nitrogen when it is really melted.", "check_against_measurements": "None of these values has been checked against measurements.", "atoms_in_the_cell": {"Mg": 1, "N": 20, "O": 31, "Si": 25, "Ta": 4}, "shows_crystalline_order": false, "formation_energy_ev_per_atom": -2.071, "r2scan_gap_ev": 2.331, "hse06_gap_ev": 3.249, "relaxation": {"converged": true, "steps": 11, "energy_change_ev": -0.448, "largest_force_left_ev_per_angstrom": 0.016}, "structure_from_the_learned_potential": {"cubic_cell_side_angstrom": 10.213, "positions_angstrom": {"Mg": [[4.183, 6.787, 6.471]], "N": [[4.285, 0.267, 7.568], [7.737, 5.862, 7.23], [6.881, 0.654, 7.145], [6.063, 5.354, 4.606], [2.125, 5.021, 10.064], [1.384, 0.031, 1.586], [5.179, 1.111, 0.328], [2.132, 5.581, 2.668], [7.348, 1.207, 2.133], [4.176, 3.565, 8.677], [7.98, 2.822, 7.485], [7.838, 1.271, 9.941], [3.918, 8.67, 2.309], [8.48, 7.412, 4.674], [1.704, 7.6, 0.647], [9.191, 4.393, 5.813], [5.209, 8.485, 5.966], [6.438, 8.877, 0.876], [3.562, 8.99, 10.031], [9.198, 9.87, 3.53]], "O": [[2.183, 2.783, 1.922], [3.917, 4.778, 6.206], [10.173, 8.957, 6.009], [9.203, 4.983, 3.474], [1.723, 3.884, 7.695], [10.116, 5.581, 1.077], [1.153, 8.724, 8.388], [1.113, 5.845, 5.114], [7.831, 6.53, 1.842], [6.543, 8.486, 8.142], [5.441, 6.142, 8.286], [6.27, 9.805, 3.85], [8.242, 3.773, 1.313], [4.762, 6.593, 0.597], [9.753, 4.678, 8.636], [9.832, 1.495, 1.597], [1.167, 3.479, 4.15], [3.268, 7.324, 4.662], [0.837, 7.958, 3.655], [3.872, 3.745, 3.799], [9.522, 0.418, 8.001], [3.459, 0.183, 4.853], [7.835, 7.012, 9.639], [3.24, 2.349, 6.283], [5.73, 2.887, 5.649], [1.658, 0.483, 6.807], [3.024, 6.832, 8.336], [0.538, 2.818, 10.073], [2.435, 1.4, 9.909], [9.102, 8.888, 1.057], [7.815, 1.617, 4.805]], "Si": [[0.473, 9.742, 7.303], [7.646, 0.486, 3.642], [8.36, 2.155, 1.125], [2.518, 9.003, 1.313], [7.053, 2.085, 6.175], [6.626, 0.434, 0.758], [8.702, 4.405, 7.43], [0.969, 4.082, 9.151], [1.473, 5.99, 1.111], [3.241, 3.642, 7.21], [9.696, 8.521, 4.508], [4.95, 4.172, 4.963], [9.941, 9.986, 1.981], [5.754, 9.554, 7.17], [0.136, 4.604, 4.672], [1.356, 1.764, 0.916], [2.325, 8.032, 9.264], [6.923, 6.896, 8.3], [1.903, 6.74, 3.988], [7.839, 7.84, 0.826], [8.794, 5.215, 1.896], [2.397, 3.868, 3.111], [8.118, 1.246, 8.258], [4.81, 8.271, 0.847], [3.166, 0.746, 6.353]], "Ta": [[4.105, 1.517, 9.168], [7.793, 5.818, 5.216], [3.996, 5.467, 9.444], [4.564, 9.007, 4.232]]}}, "structure_relaxed_by_dft": {"cubic_cell_side_angstrom": 10.213, "positions_angstrom": {"Mg": [[4.498, 6.639, 6.196]], "N": [[4.328, 0.21, 7.586], [7.77, 5.864, 7.212], [6.915, 0.643, 7.124], [5.872, 5.534, 4.799], [2.129, 5.019, 10.051], [1.385, 0.012, 1.621], [5.173, 1.157, 0.376], [2.125, 5.591, 2.682], [7.371, 1.224, 2.113], [4.16, 3.515, 8.732], [7.996, 2.819, 7.473], [7.837, 1.285, 9.921], [3.927, 8.643, 2.284], [8.337, 7.494, 4.72], [1.739, 7.592, 0.632], [9.176, 4.392, 5.797], [5.253, 8.496, 5.92], [6.436, 8.893, 0.838], [3.543, 9.075, 10.018], [9.175, 9.857, 3.526]], "O": [[2.186, 2.785, 1.941], [3.834, 4.712, 6.251], [10.119, 8.941, 6.031], [9.178, 5.049, 3.485], [1.681, 3.781, 7.732], [10.131, 5.604, 1.088], [1.166, 8.727, 8.381], [1.116, 5.846, 5.12], [7.838, 6.545, 1.846], [6.574, 8.477, 8.131], [5.447, 6.145, 8.217], [6.264, 9.852, 3.814], [8.271, 3.78, 1.334], [4.746, 6.606, 0.539], [9.746, 4.667, 8.645], [9.844, 1.475, 1.6], [1.152, 3.49, 4.139], [3.252, 7.371, 4.651], [0.78, 7.931, 3.676], [3.867, 3.739, 3.819], [9.558, 0.439, 8.012], [3.526, 0.202, 4.856], [7.81, 6.974, 9.643], [3.262, 2.299, 6.332], [5.765, 2.916, 5.636], [1.672, 0.436, 6.754], [3.051, 6.852, 8.372], [0.48, 2.848, 10.138], [2.346, 1.405, 9.893], [9.112, 8.879, 1.029], [7.818, 1.629, 4.794]], "Si": [[0.472, 9.735, 7.301], [7.647, 0.51, 3.63], [8.388, 2.165, 1.097], [2.533, 9.0, 1.322], [7.068, 2.09, 6.171], [6.633, 0.456, 0.746], [8.714, 4.41, 7.415], [0.953, 4.075, 9.178], [1.499, 5.987, 1.111], [3.217, 3.577, 7.279], [9.641, 8.512, 4.534], [4.918, 4.181, 5.011], [9.933, 9.967, 1.99], [5.793, 9.538, 7.151], [0.129, 4.615, 4.682], [1.335, 1.765, 0.949], [2.334, 8.049, 9.258], [6.938, 6.885, 8.27], [1.894, 6.748, 4.011], [7.833, 7.84, 0.808], [8.81, 5.233, 1.89], [2.392, 3.878, 3.124], [8.144, 1.254, 8.233], [4.793, 8.291, 0.826], [3.205, 0.694, 6.386]], "Ta": [[4.065, 1.416, 9.216], [7.767, 5.829, 5.175], [4.015, 5.475, 9.393], [4.595, 9.019, 4.234]]}}, "run_times": ["a learned potential's quench at 7 K/ps in LAMMPS, 4 melts to a run, 4 runs (397 to 403 atoms): 5,185 to 5,929 s each on 4 vCPUs (AMD EPYC).", "a learned potential's quench of 6 small cells in LAMMPS (81 atoms): 367 s on 4 vCPUs (AMD EPYC).", "r²SCAN relaxation, 6 runs (80 to 83 atoms): 25 to 115 s each on 16 vCPUs (AMD EPYC).", "r²SCAN single point, 6 runs (80 to 83 atoms): 6 to 18 s each on 16 vCPUs (AMD EPYC, Intel Xeon).", "HSE06 single point, 6 runs (80 to 83 atoms): 13 to 35 s each on 16 vCPUs (AMD EPYC, Intel Xeon)."]}